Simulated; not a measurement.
{"material": "P6₃22 Ni₃N(10-11) on Fm-3m GeTe(110)", "family": "metals on semiconductors and insulators", "design": {"substrate": "GeTe Fm-3m", "film": "Ni3N", "fit": 1}, "method": "One abrupt interface between two stoichiometric slabs in vacuum, at 0 K, with the film strained to the substrate. Indices are on the axes of each space group's standard setting. Each crystal was relaxed beforehand in r²SCAN+rVV10 in VASP. The learned potential PET-MAD ranked its faces and endings, and with D3 chose the arrangement, and but for magnetic metals and some other magnets set the film's thinning and inner displacements and each slab's far face, which DFT holds as they are. r²SCAN+rVV10 in our DFT code (PAW, 480 eV, dipole correction) relaxed up to 6 Å on each side of the interface, and the same atoms of each slab alone, for up to three pairs of endings. The values are those of the pair with the highest work of separation less the cost of its two cuts, which is the potential's less what the bare slabs gain in DFT. Band edges are those of the unstrained bulk crystals in HSE06, plus any spin–orbit shift from r²SCAN in VASP, lined up by the atoms' potentials in each slab's middle, and followed to the interface along any field there.", "check_against_measurements": {"summary": "The barriers were compared with published measurements on 249 pairs, whatever face was measured and with a pair's two barriers related by its measured gap, and were 0.45 eV off for electrons and 0.53 for holes (root mean square), with the largest misses on wide gaps. Their differences between two substrates under one metal beat predicting none, though for electrons only narrowly without the gaps of over 5 eV, but those between two metals on one substrate didn't: they were 0.44 eV off against 0.38, though 70% of those measured at 0.2 eV or more had the right sign. The works were compared with those of 62 pairs, mostly from liquid drops on ceramics or glass and then raised by 28% (the median by which the solid metals' calculated surface energies exceed their liquids' measured surface tensions), and were 0.76 J/m² too high on average, most of all on nitrides, SiC and diamond, and their differences were worse than predicting none (1.04 against 0.54 J/m²). The dipole is unchecked. Where two metals' barriers were calculated to differ by 0.65 eV or more, the measured difference was typically a third of that, so a ranking of metals is the calculation's, and may not hold in real contacts. The 25 electron barriers that were calculated at 0.6 eV or less, with 1.5 eV or more for holes, were 0.5 eV too low on average. About a fifth of the library was added after this comparison: most of its magnets, ordered alloys and semimetals, every crystal of over 24 atoms, and those with Pr, Nd or a noble gas. Eleven electron barriers with those metals, seven of them Cr's, were then 0.77 eV off, or 0.43 without Cr on BN, which was 2.2 eV too low. Three more were stopped unfinished.", "properties": {"electron barrier": {"bar": "missed, with an error in a change of substrate of 0.63 eV, against a bar of 0.40 and 1.31 for predicting no change", "least_change_taken_as_resolved": "0.65 eV"}, "hole barrier": {"bar": "missed, with an error in a change of substrate of 0.80 eV, against a bar of 0.40 and 1.71 for predicting no change", "least_change_taken_as_resolved": "0.8 eV"}}, "failed": {"a barrier's change between two metals on one substrate": "an error of 0.44 eV, against a bar of 0.40 and 0.38 for predicting no change", "work of separation": "an error in a change of 1.04 J/m², against a bar of 0.45 and 0.54 for predicting no change"}}, "known_limit": "Against measurements of liquid metals on crystals with a gap, this method's works of separation did worse than predicting no change. They are those of ideal, clean faces, and can be many times the measured ones, above all on diamond, SiC and nitrides. Our DFT code often warns that a k-mesh, which is shifted off Γ, lacks the crystal's symmetry. For 107 bulk crystals with that warning, the HSE06 gaps were within 0.1 eV of VASP's. Its effect on the slabs is untested.", "warnings": ["Spin–orbit coupling may close or invert GeTe's gap, which these edges don't allow for, so they may be out by a few tenths of an eV.", "Nothing tests how far the two crystals would react in time, or whether this interface could be grown. Other faces, endings or oxygen contents can give very different values."], "caution": "Some of these results are doubtful; see the notes after them.", "substrate": {"formula": "GeTe", "space_group": "Fm-3m", "lattice_lengths_A": [5.945, 5.945, 5.945], "face": "(110)", "cells_in_the_ending": 1, "outer_planes_before_relaxing": "GeTe, GeTe at 2.1 Å", "on_the_relaxed_bare_face": "each element's outermost atom lies at a depth of 0.0 Å for Te and 0.3 Å for Ge", "hse06_gap_eV": 0.28, "r2scan_rvv10_gap_without_spin_orbit_coupling_eV": 0.12, "spin_orbit_coupling_included": true, "bare_ionisation_energy_eV": 4.55, "bare_electron_affinity_eV": 4.27}, "film": {"formula": "Ni3N", "space_group": "P6_322", "lattice_lengths_A": [4.57, 4.57, 4.228], "face": "(10-11)", "cells_in_the_ending": 1, "outer_planes_before_relaxing": "Ni, Ni at 0.5 Å, Ni at 1.0 Å, NiN at 1.6 Å", "on_the_relaxed_bare_face": "each element's outermost atom lies at a depth of 0.0 Å for Ni and 1.4 Å for N", "note": "The lattice lengths are the unstrained crystal's, and the bare levels the strained film's.", "bare_work_function_eV": 4.51}, "fit": "4 cells of Ni₃N(10-11) on 4 of GeTe(110), with [11-2-3] along [001], in 100.0 Å² and 216 atoms; the film is strained by −0.6% and −5.0% in the plane and +2.9% along its normal", "values": {"electron_barrier_eV": 0.38, "hole_barrier_eV": -0.1, "work_of_separation_J_per_m2": 2.67, "shortest_distance_across_A": 2.34, "interface_dipole_eV": -0.14}, "standard_errors": {"electron_barrier_eV": 0.2, "hole_barrier_eV": 0.2, "interface_dipole_eV": 0.2}, "definitions": {"electron_barrier_eV": "The substrate's conduction edge less the Fermi level.", "hole_barrier_eV": "The Fermi level less the substrate's valence edge.", "work_of_separation_J_per_m2": "The energy to part the interface into two relaxed slabs, with the film still strained.", "shortest_distance_across_A": "The shortest distance between an atom of the substrate and one of the film.", "interface_dipole_eV": "How far joining raises the film's levels against the substrate's, from where a common vacuum level puts them.", "standard_errors": "Rough allowances for tied endings, a field in a slab, charge in r²SCAN's bands or a semimetal's gap on the k-mesh. They aren't statistical, and leave out the method's own error."}, "search": ["the learned potential PET-MAD, with D3's dispersion, relaxed 30 placings of 3 pairs of endings, and has a work of separation of 2.83 J/m² for this one", "GeTe ends, before relaxing and in one cell of its face, in GeTe, GeTe at 2.1 Å", "Ni₃N ends, before relaxing and in one cell of its face, in Ni, Ni at 0.5 Å, Ni at 1.0 Å, NiN at 1.6 Å", "Ni₃N is chiral, and the search may have laid it in either hand"], "other_endings": ["in the same DFT with Ni₃N ending in Ni, Ni at 0.5 Å, NiN at 1.1 Å, NiN at 1.6 Å, which ranks 0.38 J/m² behind: electron barrier 0.44 eV, hole barrier −0.16 eV, dipole −0.26 eV and work of separation 2.19 J/m², with a bare work function of 4.45 eV for Ni₃N and Ni–Ge nearest across (its joined cell's furthest atom, of Ge, moved 1.27 Å; less sure, for charge in r²SCAN's own bands, a negative barrier and a rearranged joined cell)", "in the same DFT with Ni₃N ending in Ni, NiN at 0.6 Å, NiN at 1.1 Å, Ni at 1.4 Å, which ranks 0.99 J/m² behind: electron barrier 0.38 eV, hole barrier −0.10 eV, dipole −0.03 eV and work of separation 1.57 J/m², with a bare work function of 4.62 eV for Ni₃N and Ni–Ge nearest across (its joined cell's furthest atom, of Ge, moved 0.75 Å; less sure, for charge in r²SCAN's own bands and a negative barrier)"], "bonding": "shortest distance across 2.34 Å (Ni–Ge, the film's atom first); contacts within 1.17 times their covalent radii and 0.7 Å of both atoms' shortest: Ni–Ge 22.0 per nm² at 2.34–2.67 Å, Ni–Te 23.0 per nm² at 2.49–3.05 Å", "structure": {"cell_A": [[0.0, 5.945, 0.0], [-16.814, 0.0, 0.0], [0.0, 0.0, 48.0]], "symbols": "Ge Te Ge Te Ge Te Ge Te Ge Te Ge Te Ge Te Ge Te Ge Te Ge Te Ge Te Ge Te Ge Te Ge Te Ge Te Ge Te Ge Te Ge Te Ge Te Ge Te Ge Te Ge Te Ge Te Ge Te Ge Te Ge Te Ge Te Ge Te Ge Te Ge Te Ge Te Ge Te Ge Te Ge Te Ge Te Ge Te Ge Te Ge Te Ge Te Ge Te Ge Te Ge Te Ge Te Ge Te Ni N Ni N Ni Ni Ni Ni Ni N Ni N Ni Ni Ni Ni Ni N Ni N Ni Ni Ni Ni Ni N Ni N Ni Ni Ni Ni Ni N Ni N Ni Ni Ni Ni Ni N Ni N Ni Ni Ni Ni Ni N Ni N Ni Ni Ni Ni Ni N Ni N Ni Ni Ni Ni Ni N Ni N Ni Ni Ni Ni Ni N Ni N Ni Ni Ni Ni Ni N Ni N Ni Ni Ni Ni Ni N Ni N Ni Ni Ni Ni Ni N Ni N Ni Ni Ni Ni Ni N Ni N Ni Ni Ni Ni Ni N Ni N Ni Ni Ni Ni Ni N Ni N Ni Ni Ni Ni", "substrate_atoms": 88, "positions_from_the_learned_potential_A": [[-12.61, 0.17, 7.56], [-12.61, 2.89, 7.27], [-10.51, 3.04, 9.15], [-10.51, 5.88, 9.4], [-12.61, 0.19, 11.68], [-12.61, 2.92, 11.6], [-10.51, 2.97, 13.63], [-10.51, 0.0, 13.63], [-12.61, 0.0, 15.73], [-12.61, 2.97, 15.73], [-10.51, 2.97, 17.84], [-10.51, 0.0, 17.84], [-12.61, 0.0, 19.94], [-12.61, 2.97, 19.94], [-10.51, 2.97, 22.04], [-10.51, 0.0, 22.04], [-12.66, 5.91, 24.29], [-12.58, 3.07, 24.22], [-10.51, 2.83, 26.15], [-10.54, 0.13, 26.17], [-12.47, 0.82, 29.25], [-12.56, 3.96, 28.47], [-8.4, 0.17, 7.56], [-8.4, 2.89, 7.27], [-6.3, 3.04, 9.15], [-6.3, 5.88, 9.4], [-8.41, 0.19, 11.68], [-8.41, 2.92, 11.6], [-6.31, 2.97, 13.63], [-6.31, 0.0, 13.63], [-8.41, 0.0, 15.73], [-8.41, 2.97, 15.73], [-6.31, 2.97, 17.84], [-6.31, 0.0, 17.84], [-8.41, 0.0, 19.94], [-8.41, 2.97, 19.94], [-6.31, 2.97, 22.04], [-6.31, 0.0, 22.04], [-8.48, 0.0, 24.28], [-8.37, 2.98, 24.23], [-6.33, 3.06, 26.16], [-6.34, 5.79, 26.37], [-8.47, 5.51, 28.72], [-8.25, 2.39, 28.78], [-4.2, 0.17, 7.56], [-4.2, 2.89, 7.27], [-2.1, 3.04, 9.15], [-2.1, 5.88, 9.4], [-4.2, 0.19, 11.68], [-4.2, 2.92, 11.6], [-2.1, 2.97, 13.63], [-2.1, 0.0, 13.63], [-4.2, 0.0, 15.73], [-4.2, 2.97, 15.73], [-2.1, 2.97, 17.84], [-2.1, 0.0, 17.84], [-4.2, 0.0, 19.94], [-4.2, 2.97, 19.94], [-2.1, 2.97, 22.04], [-2.1, 0.0, 22.04], [-4.17, 0.04, 24.36], [-4.22, 2.9, 24.22], [-2.08, 3.19, 26.14], [-2.08, 5.9, 26.25], [-4.1, 0.94, 28.73], [-4.06, 3.77, 28.87], [-16.81, 0.17, 7.56], [-16.81, 2.89, 7.27], [-14.71, 3.04, 9.15], [-14.71, 5.88, 9.4], [-16.81, 0.19, 11.68], [-0.0, 2.92, 11.6], [-14.71, 2.97, 13.63], [-14.71, 0.0, 13.63], [0.0, 0.0, 15.73], [0.0, 2.97, 15.73], [-14.71, 2.97, 17.84], [-14.71, 0.0, 17.84], [0.0, 0.0, 19.94], [0.0, 2.97, 19.94], [-14.71, 2.97, 22.04], [-14.71, 0.0, 22.04], [-16.79, 0.04, 24.3], [-0.01, 2.97, 24.2], [-14.67, 2.74, 26.29], [-14.74, 0.03, 26.21], [-16.62, 5.26, 29.25], [-0.02, 2.52, 28.47], [-4.47, 4.51, 40.73], [-8.45, 4.76, 40.62], [-8.48, 0.54, 40.37], [-5.59, 3.23, 40.2], [-6.84, 4.55, 39.91], [-6.72, 2.04, 39.42], [-9.31, 4.59, 38.95], [-4.96, 3.59, 38.41], [-7.47, 0.13, 38.0], [-7.46, 1.92, 37.69], [-7.31, 3.71, 37.45], [-8.67, 4.93, 37.21], [-9.97, 0.26, 36.93], [-5.59, 5.18, 36.46], [-4.01, 3.27, 35.97], [-8.03, 5.28, 35.49], [-6.37, 3.29, 35.04], [-6.35, 5.07, 34.72], [-10.39, 5.39, 34.51], [-7.56, 2.14, 34.25], [-8.85, 3.43, 33.98], [-8.68, 0.91, 33.49], [-7.1, 4.96, 32.99], [-6.9, 2.49, 32.53], [-9.47, 4.99, 32.08], [-9.43, 0.82, 31.78], [-5.1, 4.07, 31.53], [-6.45, 5.29, 31.21], [-7.77, 0.64, 30.89], [-7.64, 4.07, 30.56], [-10.22, 0.74, 30.05], [-6.0, 5.58, 29.38], [-8.67, 3.03, 40.73], [-12.66, 3.27, 40.62], [-12.69, 5.0, 40.37], [-9.79, 1.74, 40.2], [-11.04, 3.06, 39.91], [-10.93, 0.55, 39.42], [-13.51, 3.11, 38.95], [-9.16, 2.11, 38.41], [-11.68, 4.59, 38.0], [-11.66, 0.43, 37.69], [-11.51, 2.22, 37.45], [-12.88, 3.44, 37.21], [-14.18, 4.71, 36.93], [-9.8, 3.69, 36.46], [-8.22, 1.78, 35.97], [-12.23, 3.79, 35.49], [-10.58, 1.81, 35.04], [-10.54, 3.6, 34.75], [-14.6, 3.89, 34.52], [-11.76, 0.65, 34.26], [-13.06, 1.93, 33.99], [-12.9, 5.36, 33.52], [-11.31, 3.48, 33.05], [-11.11, 1.03, 32.54], [-13.69, 3.47, 32.12], [-13.65, 5.24, 31.81], [-9.28, 2.61, 31.59], [-10.65, 3.81, 31.34], [-11.95, 5.13, 31.04], [-11.87, 2.65, 30.63], [-14.34, 5.19, 30.02], [-10.08, 4.07, 29.58], [-12.88, 1.54, 40.73], [-0.04, 1.79, 40.62], [-0.08, 3.51, 40.37], [-13.99, 0.26, 40.2], [-15.24, 1.57, 39.91], [-15.13, 5.01, 39.42], [-0.9, 1.62, 38.95], [-13.36, 0.62, 38.41], [-15.88, 3.11, 38.0], [-15.86, 4.89, 37.69], [-15.72, 0.73, 37.45], [-0.27, 1.96, 37.21], [-1.57, 3.23, 36.93], [-14.0, 2.2, 36.46], [-12.42, 0.3, 35.97], [-16.43, 2.31, 35.49], [-14.79, 0.32, 35.03], [-14.75, 2.1, 34.74], [-2.0, 2.39, 34.51], [-15.98, 5.1, 34.25], [-0.45, 0.43, 33.99], [-0.29, 3.86, 33.52], [-15.52, 1.97, 33.04], [-15.34, 5.46, 32.53], [-1.09, 1.95, 32.1], [-1.05, 3.73, 31.8], [-13.49, 1.09, 31.55], [-14.85, 2.31, 31.32], [-16.16, 3.61, 31.03], [-16.05, 1.12, 30.62], [-1.73, 3.68, 30.03], [-14.23, 2.48, 29.54], [-0.26, 0.06, 40.73], [-4.25, 0.3, 40.62], [-4.28, 2.03, 40.37], [-1.38, 4.72, 40.2], [-2.63, 0.09, 39.91], [-2.52, 3.53, 39.42], [-5.1, 0.14, 38.95], [-0.75, 5.08, 38.41], [-3.27, 1.62, 38.0], [-3.25, 3.4, 37.69], [-3.11, 5.19, 37.45], [-4.47, 0.47, 37.21], [-5.77, 1.74, 36.93], [-1.39, 0.72, 36.46], [-16.62, 4.76, 35.97], [-3.82, 0.82, 35.49], [-2.19, 4.77, 35.04], [-2.14, 0.61, 34.74], [-6.19, 0.92, 34.5], [-3.37, 3.61, 34.25], [-4.66, 4.89, 33.96], [-4.49, 2.37, 33.47], [-2.91, 0.46, 33.03], [-2.72, 3.94, 32.53], [-5.28, 0.49, 32.03], [-5.24, 2.27, 31.76], [-0.87, 5.52, 31.55], [-2.26, 0.79, 31.31], [-3.56, 2.08, 30.91], [-3.41, 5.51, 30.57], [-5.97, 2.18, 30.01], [-1.62, 0.92, 29.53]], "relaxed_positions_A": [[-12.61, 0.17, 7.56], [-12.61, 2.89, 7.27], [-10.51, 3.04, 9.15], [-10.51, 5.88, 9.4], [-12.61, 0.19, 11.68], [-12.61, 2.92, 11.6], [-10.51, 2.97, 13.63], [-10.51, 0.0, 13.63], [-12.61, 0.0, 15.73], [-12.61, 2.97, 15.73], [-10.51, 2.97, 17.84], [-10.51, 0.0, 17.84], [-12.61, 0.0, 19.94], [-12.61, 2.97, 19.94], [-10.51, 2.97, 22.04], [-10.51, 0.0, 22.04], [-12.66, 5.88, 24.28], [-12.59, 3.01, 24.19], [-10.53, 2.8, 26.1], [-10.56, 0.08, 26.15], [-12.48, 0.81, 29.22], [-12.53, 3.94, 28.46], [-8.4, 0.17, 7.56], [-8.4, 2.89, 7.27], [-6.3, 3.04, 9.15], [-6.3, 5.88, 9.4], [-8.41, 0.19, 11.68], [-8.41, 2.92, 11.6], [-6.31, 2.97, 13.63], [-6.31, 0.0, 13.63], [-8.41, 0.0, 15.73], [-8.41, 2.97, 15.73], [-6.31, 2.97, 17.84], [-6.31, 0.0, 17.84], [-8.41, 0.0, 19.94], [-8.41, 2.97, 19.94], [-6.31, 2.97, 22.04], [-6.31, 0.0, 22.04], [-8.49, -0.01, 24.28], [-8.37, 2.98, 24.22], [-6.34, 3.08, 26.16], [-6.36, 5.83, 26.38], [-8.43, 5.48, 28.73], [-8.26, 2.39, 28.77], [-4.2, 0.17, 7.56], [-4.2, 2.89, 7.27], [-2.1, 3.04, 9.15], [-2.1, 5.88, 9.4], [-4.2, 0.19, 11.68], [-4.2, 2.92, 11.6], [-2.1, 2.97, 13.63], [-2.1, 0.0, 13.63], [-4.2, 0.0, 15.73], [-4.2, 2.97, 15.73], [-2.1, 2.97, 17.84], [-2.1, 0.0, 17.84], [-4.2, 0.0, 19.94], [-4.2, 2.97, 19.94], [-2.1, 2.97, 22.04], [-2.1, 0.0, 22.04], [-4.13, 0.08, 24.31], [-4.21, 2.92, 24.24], [-2.07, 3.22, 26.13], [-2.05, 5.93, 26.21], [-4.06, 0.94, 28.73], [-4.07, 3.76, 28.85], [-16.81, 0.17, 7.56], [-16.81, 2.89, 7.27], [-14.71, 3.04, 9.15], [-14.71, 5.88, 9.4], [-16.81, 0.19, 11.68], [-0.0, 2.92, 11.6], [-14.71, 2.97, 13.63], [-14.71, 0.0, 13.63], [0.0, 0.0, 15.73], [0.0, 2.97, 15.73], [-14.71, 2.97, 17.84], [-14.71, 0.0, 17.84], [0.0, 0.0, 19.94], [0.0, 2.97, 19.94], [-14.71, 2.97, 22.04], [-14.71, 0.0, 22.04], [-16.77, 0.05, 24.27], [-0.01, 2.96, 24.19], [-14.68, 2.71, 26.28], [-14.73, -0.01, 26.21], [-16.64, 5.27, 29.23], [0.02, 2.56, 28.46], [-4.46, 4.51, 40.75], [-8.45, 4.76, 40.64], [-8.48, 0.54, 40.39], [-5.58, 3.23, 40.22], [-6.83, 4.54, 39.93], [-6.72, 2.04, 39.44], [-9.3, 4.59, 38.97], [-4.95, 3.59, 38.43], [-7.47, 0.13, 38.02], [-7.45, 1.91, 37.71], [-7.3, 3.7, 37.47], [-8.67, 4.92, 37.23], [-9.97, 0.25, 36.95], [-5.59, 5.17, 36.48], [-4.01, 3.26, 35.99], [-8.02, 5.27, 35.51], [-6.38, 3.3, 35.04], [-6.34, 5.08, 34.74], [-10.38, 5.38, 34.51], [-7.56, 2.13, 34.26], [-8.85, 3.41, 33.98], [-8.68, 0.92, 33.48], [-7.09, 4.96, 33.01], [-6.91, 2.49, 32.53], [-9.47, 4.98, 32.06], [-9.43, 0.81, 31.77], [-5.11, 4.07, 31.54], [-6.45, 5.29, 31.23], [-7.76, 0.64, 30.91], [-7.61, 4.07, 30.56], [-10.22, 0.72, 30.05], [-5.98, 5.58, 29.4], [-8.67, 3.02, 40.75], [-12.65, 3.27, 40.64], [-12.68, 4.99, 40.39], [-9.79, 1.74, 40.22], [-11.04, 3.06, 39.93], [-10.92, 0.55, 39.44], [-13.51, 3.1, 38.97], [-9.16, 2.1, 38.43], [-11.67, 4.59, 38.02], [-11.66, 0.43, 37.71], [-11.51, 2.22, 37.47], [-12.87, 3.44, 37.23], [-14.17, 4.71, 36.95], [-9.79, 3.69, 36.48], [-8.21, 1.78, 35.99], [-12.23, 3.79, 35.51], [-10.58, 1.81, 35.05], [-10.54, 3.59, 34.76], [-14.6, 3.88, 34.52], [-11.76, 0.64, 34.27], [-13.06, 1.92, 34.0], [-12.9, 5.38, 33.51], [-11.29, 3.47, 33.06], [-11.11, 1.02, 32.55], [-13.68, 3.46, 32.13], [-13.65, 5.23, 31.8], [-9.28, 2.6, 31.55], [-10.66, 3.79, 31.33], [-11.95, 5.11, 31.05], [-11.87, 2.63, 30.65], [-14.35, 5.16, 30.01], [-10.1, 4.07, 29.57], [-12.87, 1.54, 40.75], [-0.04, 1.78, 40.64], [-0.07, 3.51, 40.39], [-13.99, 0.25, 40.22], [-15.24, 1.57, 39.93], [-15.13, 5.01, 39.44], [-0.9, 1.62, 38.97], [-13.36, 0.62, 38.43], [-15.88, 3.1, 38.02], [-15.86, 4.89, 37.71], [-15.71, 0.73, 37.47], [-0.26, 1.95, 37.23], [-1.56, 3.22, 36.95], [-14.0, 2.2, 36.48], [-12.42, 0.29, 35.99], [-16.43, 2.3, 35.51], [-14.79, 0.32, 35.05], [-14.75, 2.1, 34.76], [-1.99, 2.4, 34.52], [-15.97, 5.1, 34.27], [-0.46, 0.43, 33.99], [-0.28, 3.87, 33.52], [-15.5, 1.96, 33.05], [-15.33, 5.45, 32.55], [-1.09, 1.96, 32.09], [-1.03, 3.73, 31.8], [-13.5, 1.07, 31.52], [-14.85, 2.31, 31.31], [-16.15, 3.6, 31.03], [-16.02, 1.1, 30.63], [-1.77, 3.63, 30.06], [-14.25, 2.5, 29.54], [-0.26, 0.05, 40.75], [-4.24, 0.3, 40.64], [-4.28, 2.02, 40.39], [-1.38, 4.71, 40.22], [-2.63, 0.08, 39.93], [-2.51, 3.52, 39.44], [-5.1, 0.13, 38.97], [-0.75, 5.07, 38.43], [-3.26, 1.61, 38.02], [-3.25, 3.4, 37.71], [-3.1, 5.19, 37.47], [-4.47, 0.47, 37.23], [-5.77, 1.74, 36.95], [-1.38, 0.71, 36.48], [-16.62, 4.75, 35.99], [-3.82, 0.82, 35.51], [-2.19, 4.77, 35.05], [-2.14, 0.61, 34.76], [-6.19, 0.91, 34.51], [-3.37, 3.61, 34.27], [-4.66, 4.89, 33.97], [-4.48, 2.38, 33.49], [-2.91, 0.47, 33.05], [-2.72, 3.96, 32.54], [-5.29, 0.51, 32.02], [-5.23, 2.28, 31.78], [-0.88, 5.51, 31.53], [-2.26, 0.78, 31.32], [-3.55, 2.08, 30.95], [-3.4, 5.51, 30.58], [-5.96, 2.19, 30.03], [-1.61, 0.99, 29.56]], "largest_force_eV_per_A": 0.018}, "notes_on_the_results": {"warnings": ["The Fermi level has reached r²SCAN's own valence band, whose carriers hold it back, so the barriers are less sure. The edges are read just behind the relaxed atoms.", "A negative barrier's size isn't reliable, since the edges were corrected after the charge had settled, and the k-mesh misses the band's extremum. It means that there is little or no barrier, and that the other is about the gap."]}, "run_times": ["structure search with the learned potential PET-MAD and D3 (216 atoms): 586 s on 16 vCPUs (AMD EPYC).", "r²SCAN+rVV10 potentials and edges of a bulk crystal in our DFT code (2 atoms): 3 s on 16 vCPUs (AMD EPYC).", "HSE06 band edges of a bulk crystal in our DFT code (2 atoms): 5 s on 16 vCPUs (AMD EPYC).", "r²SCAN+rVV10 relaxation of a slab in our DFT code, 7 runs (88 to 216 atoms): 163 to 2,641 s each on 16 vCPUs (AMD EPYC, Intel Xeon).", "r²SCAN+rVV10 single point of a slab in our DFT code, 3 runs (216 atoms): 312 to 416 s each on 60 vCPUs (AMD EPYC, Intel Xeon).", "r²SCAN+rVV10 single point of a slab in our DFT code, 4 runs (88 to 128 atoms): 162 to 334 s each on 16 vCPUs (Intel Xeon)."]}